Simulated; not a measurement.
{"formula": "Cs2Ba(O2)2", "space_group": "I-42d", "property": "elastic stiffness", "method": {"name": "r²SCAN, from the stresses under strains of about 1% with the atoms relaxed, at 0 K", "program": "dft", "known_error": "In our tests of r²SCAN on semiconductors and insulators without moments, the bulk modulus was typically 6% from the measured one (167 crystals), and the shear modulus 4%, mostly too high (57)."}, "notes": ["The constants are the independent ones, in Voigt's notation, with x along a and y in the plane of a and b.", "The first three moduli are a polycrystal's, as Hill's means of Reuss's and Voigt's bounds, and they give the sound speeds and the Debye temperature. The hydrostatic bulk modulus is a single crystal's, in the limit of zero pressure. The minimum conductivity is Cahill's estimate of what vibrations alone would carry in the same solid fully disordered, at high temperature, and isn't the crystal's.", "An elastically stable crystal can still have unstable vibrations.", "The remaining notes are on the crystal's structure and ground state.", "The gap in r²SCAN is typically 20 to 30% too narrow, by our tests."], "structure": {"cell": {"a": 9.435, "c": 7.206}, "sites": [["Cs", "8d", 0.3533, 0.25, 0.125], ["Ba", "4a", 0, 0, 0], ["O", "16e", 0.0556, 0.2211, 0.222]], "relaxed_in": "r²SCAN", "starting_structure": "a guess, made by putting other elements into another crystal's structure, and relaxing or resizing it with learned potentials"}, "values": {"bulk_modulus_GPa": 29.9, "shear_modulus_GPa": 13.3, "young_modulus_GPa": 34.8, "poisson_ratio": 0.31, "elastically_stable": true, "elastic_constants_GPa": {"C11": 48.5, "C12": 17.4, "C13": 21.8, "C33": 50.9, "C44": 14.3, "C66": 9.9}, "density_g_per_cm3": 4.84, "hydrostatic_bulk_modulus_GPa": 29.9, "bulk_modulus_bounds_GPa": [29.9, 30.0], "shear_modulus_bounds_GPa": [13.1, 13.5], "universal_anisotropy_index": 0.15, "bulk_over_shear_modulus": 2.25, "young_moduli_along_x_y_z_GPa": [37.5, 37.5, 36.5], "linear_compressibilities_along_x_y_z_per_TPa": [12.1, 12.1, 9.28], "longitudinal_sound_speed_km_per_s": 3.14, "transverse_sound_speed_km_per_s": 1.66, "mean_sound_speed_km_per_s": 1.85, "debye_temperature_K": 194, "minimum_lattice_thermal_conductivity_W_per_m_K": 0.45}, "ground_state": {"method": "r²SCAN", "program": "dft", "energy_above_hull_meV_per_atom": 0, "magnetic_order": "none"}, "run_times": {"this_property": ["r²SCAN relaxation in a fixed cell for the elastic constants, 4 runs (14 atoms, 4×4×4 k-mesh, 4 steps): 16 to 21 s each on 16 vCPUs (Intel Xeon), summing to 72 s.", "r²SCAN relaxation in a fixed cell for the elastic constants (14 atoms, 4×4×4 k-mesh, 1 step): 26 s on 4 vCPUs (Intel Xeon).", "Together these used 21 vCPU-minutes."]}}